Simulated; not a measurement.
{"material": "Fm-3m GeTe(110) on R-3m B₆As(10-11)", "family": "junctions of semiconductors and insulators", "design": {"substrate": "B6As", "film": "GeTe Fm-3m", "fit": 1}, "method": "One abrupt interface between two stoichiometric slabs in vacuum, at 0 K, with the film strained to the substrate. Indices are on the axes of each space group's standard setting. Each crystal was relaxed beforehand in r²SCAN+rVV10 in VASP. The learned potential PET-MAD ranked its faces and endings, and with D3 chose the arrangement, and but for magnetic metals and some other magnets set the film's thinning and inner displacements and each slab's far face, which DFT holds as they are. r²SCAN+rVV10 in our DFT code (PAW, 480 eV, dipole correction) relaxed up to 6 Å on each side of the interface, and the same atoms of each slab alone, for up to three pairs of endings. The values are those of the pair with the highest work of separation less the cost of its two cuts, which is the potential's less what the bare slabs gain in DFT. Band edges are those of the unstrained bulk crystals in HSE06, plus any spin–orbit shift from r²SCAN in VASP, lined up by the atoms' potentials in each slab's middle, and followed to the interface along any field there.", "check_against_measurements": {"summary": "The valence offsets were compared with published measurements on 103 pairs, whatever face was measured, and the conduction offsets on 40, many of them derived from measured gaps. They were 0.91 and 0.93 eV off (root mean square). Half of the valence offsets were within 0.38 eV, but 19 missed by over 1 eV, and the worst by 3.9 eV. Sorted afterwards, those with a face that is said to be made neutral by a partly filled plane, or with a warning of a field, did no better than predicting no change, and those with a gap of over 6 eV were about 1.2 eV off. The work and the dipole are unchecked. About a fifth of the library was added after this comparison: most of its magnets, ordered alloys and semimetals, every crystal of over 24 atoms, and those with Pr, Nd or a noble gas.", "properties": {"valence offset": {"bar": "missed, with a mean error in a change of 0.92 eV, against a bar of 0.35 and 1.76 for predicting no change", "least_change_taken_as_resolved": "0.95 eV"}, "conduction offset": {"bar": "missed, with a mean error in a change of 0.70 eV, against a bar of 0.35 and 1.42 for predicting no change", "least_change_taken_as_resolved": "0.95 eV"}}}, "known_limit": "Our DFT code often warns that a k-mesh, which is shifted off Γ, lacks the crystal's symmetry. For 107 bulk crystals with that warning, the HSE06 gaps were within 0.1 eV of VASP's. Its effect on the slabs is untested.", "warnings": ["Spin–orbit coupling may close or invert GeTe's gap, which these edges don't allow for, so they may be out by a few tenths of an eV.", "Nothing tests how far the two crystals would react in time, or whether this interface could be grown. Other faces, endings or oxygen contents can give very different values."], "caution": "Some of these results are doubtful; see the notes after them.", "substrate": {"formula": "B6As", "space_group": "R-3m", "lattice_lengths_A": [6.13, 6.13, 11.879], "face": "(10-11)", "cells_in_the_ending": 1, "outer_planes_before_relaxing": "As, B₂ at 0.5 Å, B₂ at 1.1 Å, B₄ at 1.9 Å", "on_the_relaxed_bare_face": "each element's outermost atom lies at a depth of 0.0 Å for As and 0.8 Å for B", "hse06_gap_eV": 3.39, "r2scan_rvv10_gap_without_spin_orbit_coupling_eV": 2.84, "spin_orbit_coupling_included": true, "bare_ionisation_energy_eV": 7.12, "bare_electron_affinity_eV": 3.73}, "film": {"formula": "GeTe", "space_group": "Fm-3m", "lattice_lengths_A": [5.945, 5.945, 5.945], "face": "(110)", "cells_in_the_ending": 1, "outer_planes_before_relaxing": "GeTe, GeTe at 2.1 Å", "on_the_relaxed_bare_face": "each element's outermost atom lies at a depth of 0.0 Å for Te and 0.2 Å for Ge", "note": "The lattice lengths are the unstrained crystal's, and the bare levels the strained film's.", "hse06_gap_eV": 0.28, "r2scan_rvv10_gap_without_spin_orbit_coupling_eV": 0.12, "spin_orbit_coupling_included": true, "bare_ionisation_energy_eV": 4.62, "bare_electron_affinity_eV": 4.34}, "fit": "2 cells of GeTe(110) on 2 of B₆As(10-11), with [001] along [1-210], in 53.2 Å² and 156 atoms; the film is strained by +3.2% and +3.1% in the plane and −1.6% along its normal", "values": {"valence_offset_eV": 1.93, "conduction_offset_eV": -1.18, "work_of_separation_J_per_m2": 1.87, "shortest_distance_across_A": 2.14, "interface_dipole_eV": -0.58, "alignment": "straddling (type I), with the lower conduction edge in GeTe and the higher valence edge in GeTe"}, "standard_errors": {}, "definitions": {"valence_offset_eV": "The film's valence edge less the substrate's.", "conduction_offset_eV": "The film's conduction edge less the substrate's.", "work_of_separation_J_per_m2": "The energy to part the interface into two relaxed slabs, with the film still strained.", "shortest_distance_across_A": "The shortest distance between an atom of the substrate and one of the film.", "interface_dipole_eV": "How far joining raises the film's levels against the substrate's, from where a common vacuum level puts them."}, "search": ["the learned potential PET-MAD, with D3's dispersion, relaxed 32 placings, and has a work of separation of 2.21 J/m² for this one", "B₆As ends, before relaxing and in one cell of its face, in As, B₂ at 0.5 Å, B₂ at 1.1 Å, B₄ at 1.9 Å", "GeTe ends, before relaxing and in one cell of its face, in GeTe, GeTe at 2.1 Å"], "other_endings": [], "bonding": "shortest distance across 2.14 Å (Ge–B, the film's atom first); contacts within 1.17 times their covalent radii and 0.7 Å of both atoms' shortest: Ge–B 3.8 per nm² at 2.14–2.15 Å, Te–B 3.8 per nm² at 2.29 Å, Ge–As 3.8 per nm² at 2.52–2.53 Å, Te–As 3.8 per nm² at 2.66–2.69 Å", "structure": {"cell_A": [[-3.538, 5.006, 0.0], [-7.084, -5.006, 0.0], [0.0, 0.0, 56.0]], "symbols": "As B B B B B B B B B B B B As As B B B B B B B B B B B B As As B B B B B B B B B B B B As As B B B B B B B B B B B B As As B B B B B B B B B B B B As As B B B B B B B B B B B B As As B B B B B B B B B B B B As As B B B B B B B B B B B B As Ge Te Ge Te Ge Te Ge Te Ge Te Ge Te Ge Te Ge Te Ge Te Ge Te Ge Te Ge Te Ge Te Ge Te Ge Te Ge Te Ge Te Ge Te Ge Te Ge Te Ge Te Ge Te", "substrate_atoms": 112, "positions_from_the_learned_potential_A": [[-6.36, -0.75, 7.33], [-1.94, 2.38, 8.2], [-3.3, 1.42, 8.28], [-3.49, 3.08, 8.61], [-1.79, 0.68, 8.61], [-7.91, -3.06, 9.48], [-9.07, -1.42, 9.48], [-4.42, 1.8, 9.56], [-3.31, 0.24, 9.57], [-1.82, 0.76, 10.38], [-3.43, 3.04, 10.38], [-1.88, 2.43, 10.84], [-3.32, 1.41, 11.06], [-6.19, -0.62, 11.47], [-7.97, -1.88, 12.42], [-3.74, 1.11, 12.78], [-5.2, 0.08, 13.04], [-7.01, -3.26, 13.5], [-8.95, -0.51, 13.5], [-2.64, 0.73, 14.29], [-3.74, 2.28, 14.29], [-0.89, 0.53, 14.43], [-3.33, 3.99, 14.43], [-8.91, -0.49, 15.22], [-6.97, -3.23, 15.22], [-3.64, 1.18, 15.68], [-5.11, 0.15, 15.94], [-7.96, -1.87, 16.3], [-2.66, 1.88, 17.27], [-5.51, -0.14, 17.63], [-6.97, -1.17, 17.88], [-1.7, 0.49, 18.34], [-3.64, 3.24, 18.34], [-9.72, -0.53, 19.13], [-7.28, -3.98, 19.13], [-7.97, -0.72, 19.28], [-6.88, -2.27, 19.28], [-3.6, 3.27, 20.07], [-1.66, 0.52, 20.07], [-5.41, -0.07, 20.53], [-6.88, -1.11, 20.78], [-2.64, 1.89, 21.13], [-4.41, 0.63, 22.1], [-7.28, -1.4, 22.49], [-8.74, -2.43, 22.71], [-8.78, -0.76, 23.18], [-7.18, -3.03, 23.19], [-6.2, -1.78, 24.02], [-7.29, -0.25, 24.01], [-2.68, 3.04, 24.09], [-1.56, 1.46, 24.1], [-7.18, -2.99, 24.94], [-8.76, -0.75, 24.91], [-7.22, -1.33, 25.45], [-8.72, -2.39, 25.5], [-4.41, 0.64, 26.07], [-4.59, 4.26, 7.33], [-7.25, 2.38, 8.2], [-8.61, 1.42, 8.28], [-5.27, -1.92, 8.61], [-7.11, 0.68, 8.61], [-6.13, 1.94, 9.48], [-3.76, -1.42, 9.48], [-6.19, -3.21, 9.56], [-8.63, 0.24, 9.57], [-7.13, 0.76, 10.38], [-5.21, -1.96, 10.38], [-3.65, -2.58, 10.84], [-5.09, -3.6, 11.06], [-0.88, -0.62, 11.47], [-6.19, 3.13, 12.42], [-9.05, 1.11, 12.78], [-10.51, 0.08, 13.04], [-5.24, 1.75, 13.5], [-3.64, -0.51, 13.5], [-7.95, 0.73, 14.29], [-5.51, -2.73, 14.29], [-6.2, 0.53, 14.43], [-5.11, -1.02, 14.43], [-3.6, -0.49, 15.22], [-5.2, 1.77, 15.22], [-8.95, 1.18, 15.68], [-10.42, 0.15, 15.94], [-6.19, 3.14, 16.3], [-7.97, 1.88, 17.27], [-3.74, 4.87, 17.63], [-5.2, 3.83, 17.88], [-7.01, 0.49, 18.34], [-5.41, -1.77, 18.34], [-4.41, -0.53, 19.13], [-5.51, 1.02, 19.13], [-2.66, -0.72, 19.28], [-5.11, 2.74, 19.28], [-5.38, -1.74, 20.07], [-6.97, 0.52, 20.07], [-3.64, 4.93, 20.53], [-5.11, 3.9, 20.78], [-4.41, -3.12, 21.12], [-9.73, 0.63, 22.1], [-1.97, -1.39, 22.49], [-3.43, -2.42, 22.7], [-3.48, -0.76, 23.19], [-5.41, 1.98, 23.17], [-4.43, 3.22, 23.98], [-1.98, -0.25, 24.0], [-4.46, -1.97, 24.08], [-6.87, 1.45, 24.06], [-5.37, 1.96, 24.89], [-3.47, -0.73, 24.93], [-5.45, 3.63, 25.39], [-6.91, 2.6, 25.44], [-9.71, 0.64, 26.01], [-2.71, 1.97, 48.45], [-4.29, 4.2, 48.67], [-2.65, -1.86, 46.83], [-4.3, 0.48, 46.66], [-2.73, 2.01, 44.31], [-4.3, 4.22, 44.38], [-6.13, 3.05, 42.37], [-4.36, 0.55, 42.37], [-2.59, 1.8, 40.3], [-4.36, 4.3, 40.3], [-6.13, 3.05, 38.24], [-4.36, 0.55, 38.24], [-2.59, 1.8, 36.17], [-4.36, 4.3, 36.17], [-6.13, 3.05, 34.1], [-4.36, 0.55, 34.1], [-2.63, 1.88, 31.78], [-4.27, 4.22, 31.81], [-2.73, -1.75, 29.92], [-4.29, 0.46, 29.95], [-2.62, 1.96, 27.26], [-4.44, 4.22, 27.33], [-6.25, -0.53, 48.45], [-7.83, 1.7, 48.67], [-6.19, -4.36, 46.83], [-7.85, -2.03, 46.66], [-6.27, -0.49, 44.31], [-7.84, 1.72, 44.38], [-9.67, 0.55, 42.37], [-7.9, -1.96, 42.37], [-6.13, -0.71, 40.3], [-7.9, 1.8, 40.3], [-9.67, 0.55, 38.24], [-7.9, -1.96, 38.24], [-6.13, -0.71, 36.17], [-7.9, 1.8, 36.17], [-9.67, 0.55, 34.1], [-7.9, -1.96, 34.1], [-6.17, -0.62, 31.78], [-7.83, 1.7, 31.8], [-6.25, -4.29, 30.01], [-7.83, -2.04, 29.88], [-6.26, -0.62, 27.22], [-7.75, 1.84, 27.41]], "relaxed_positions_A": [[-6.36, -0.75, 7.33], [-1.94, 2.38, 8.2], [-3.3, 1.42, 8.28], [-3.49, 3.08, 8.61], [-1.79, 0.68, 8.61], [-7.91, -3.06, 9.48], [-9.07, -1.42, 9.48], [-4.42, 1.8, 9.56], [-3.31, 0.24, 9.57], [-1.82, 0.76, 10.38], [-3.43, 3.04, 10.38], [-1.88, 2.43, 10.84], [-3.32, 1.41, 11.06], [-6.19, -0.62, 11.47], [-7.97, -1.88, 12.42], [-3.74, 1.11, 12.78], [-5.2, 0.08, 13.04], [-7.01, -3.26, 13.5], [-8.95, -0.51, 13.5], [-2.64, 0.73, 14.29], [-3.74, 2.28, 14.29], [-0.89, 0.53, 14.43], [-3.33, 3.99, 14.43], [-8.91, -0.49, 15.22], [-6.97, -3.23, 15.22], [-3.64, 1.18, 15.68], [-5.11, 0.15, 15.94], [-7.96, -1.87, 16.3], [-2.66, 1.88, 17.27], [-5.51, -0.14, 17.63], [-6.97, -1.17, 17.88], [-1.7, 0.49, 18.34], [-3.64, 3.24, 18.34], [-9.72, -0.53, 19.13], [-7.28, -3.98, 19.13], [-7.97, -0.72, 19.28], [-6.88, -2.27, 19.28], [-3.6, 3.27, 20.07], [-1.66, 0.52, 20.07], [-5.41, -0.07, 20.53], [-6.88, -1.11, 20.78], [-2.65, 1.88, 21.13], [-4.42, 0.63, 22.11], [-7.29, -1.4, 22.48], [-8.75, -2.43, 22.71], [-8.79, -0.76, 23.18], [-7.19, -3.02, 23.19], [-6.22, -1.78, 24.02], [-7.3, -0.25, 24.01], [-2.69, 3.04, 24.09], [-1.58, 1.47, 24.1], [-7.19, -2.98, 24.94], [-8.77, -0.75, 24.92], [-7.21, -1.32, 25.47], [-8.75, -2.4, 25.51], [-4.42, 0.64, 26.11], [-4.59, 4.26, 7.33], [-7.25, 2.38, 8.2], [-8.61, 1.42, 8.28], [-5.27, -1.92, 8.61], [-7.11, 0.68, 8.61], [-6.13, 1.94, 9.48], [-3.76, -1.42, 9.48], [-6.19, -3.21, 9.56], [-8.63, 0.24, 9.57], [-7.13, 0.76, 10.38], [-5.21, -1.96, 10.38], [-3.65, -2.58, 10.84], [-5.09, -3.6, 11.06], [-0.88, -0.62, 11.47], [-6.19, 3.13, 12.42], [-9.05, 1.11, 12.78], [-10.51, 0.08, 13.04], [-5.24, 1.75, 13.5], [-3.64, -0.51, 13.5], [-7.95, 0.73, 14.29], [-5.51, -2.73, 14.29], [-6.2, 0.53, 14.43], [-5.11, -1.02, 14.43], [-3.6, -0.49, 15.22], [-5.2, 1.77, 15.22], [-8.95, 1.18, 15.68], [-10.42, 0.15, 15.94], [-6.19, 3.14, 16.3], [-7.97, 1.88, 17.27], [-3.74, 4.87, 17.63], [-5.2, 3.83, 17.88], [-7.01, 0.49, 18.34], [-5.41, -1.77, 18.34], [-4.41, -0.53, 19.13], [-5.51, 1.02, 19.13], [-2.66, -0.72, 19.28], [-5.11, 2.74, 19.28], [-5.38, -1.74, 20.07], [-6.97, 0.52, 20.07], [-3.64, 4.93, 20.53], [-5.11, 3.9, 20.78], [-4.42, -3.12, 21.13], [-9.74, 0.63, 22.11], [-1.98, -1.39, 22.49], [-3.44, -2.42, 22.71], [-3.48, -0.76, 23.2], [-5.42, 1.98, 23.18], [-4.43, 3.22, 24.0], [-1.99, -0.24, 24.01], [-4.47, -1.96, 24.09], [-6.88, 1.46, 24.08], [-5.37, 1.96, 24.91], [-3.48, -0.72, 24.95], [-5.45, 3.64, 25.41], [-6.93, 2.6, 25.46], [-9.73, 0.64, 26.02], [-2.62, 1.83, 48.4], [-4.19, 4.06, 48.62], [-2.56, -2.0, 46.79], [-4.21, 0.34, 46.62], [-2.64, 1.87, 44.26], [-4.21, 4.08, 44.34], [-6.03, 2.91, 42.33], [-4.27, 0.41, 42.33], [-2.5, 1.66, 40.26], [-4.26, 4.16, 40.26], [-6.03, 2.91, 38.19], [-4.27, 0.41, 38.19], [-2.5, 1.66, 36.12], [-4.26, 4.16, 36.12], [-6.03, 2.91, 34.06], [-4.27, 0.41, 34.06], [-2.59, 1.81, 31.8], [-4.23, 4.16, 31.88], [-2.73, -1.78, 30.01], [-4.25, 0.38, 29.95], [-2.61, 1.95, 27.32], [-4.41, 4.19, 27.38], [-6.16, -0.67, 48.4], [-7.74, 1.56, 48.62], [-6.1, -4.5, 46.79], [-7.75, -2.17, 46.62], [-6.18, -0.63, 44.26], [-7.75, 1.58, 44.34], [-9.58, 0.41, 42.33], [-7.81, -2.1, 42.33], [-6.04, -0.84, 40.26], [-7.81, 1.66, 40.26], [-9.58, 0.41, 38.19], [-7.81, -2.1, 38.19], [-6.04, -0.84, 36.12], [-7.81, 1.66, 36.12], [-9.58, 0.41, 34.06], [-7.81, -2.1, 34.06], [-6.13, -0.7, 31.8], [-7.81, 1.63, 31.87], [-6.26, -4.29, 30.09], [-7.8, -2.09, 29.93], [-6.26, -0.64, 27.26], [-7.76, 1.81, 27.44]], "largest_force_eV_per_A": 0.048}, "notes_on_the_results": {"warnings": ["Alone, the slab of B₆As has states deep in its gap, as a face that isn't fully reconstructed does. Its bare levels, the dipole and the work may therefore be far from a real surface's, and so may the line-up where the crystals hardly bond.", "The joined cell has next to no gap in r²SCAN, so the offsets depend on how the states there are filled."]}, "run_times": ["structure search with the learned potential PET-MAD and D3 (156 atoms): 334 s on 16 vCPUs (AMD EPYC).", "r²SCAN+rVV10 potentials and edges of a bulk crystal in our DFT code, 2 runs (2 to 14 atoms): 3 to 6 s each on 16 vCPUs (AMD EPYC).", "HSE06 band edges of a bulk crystal in our DFT code, 2 runs (2 to 14 atoms): 5 to 7 s each on 16 vCPUs (AMD EPYC).", "r²SCAN+rVV10 relaxation of a slab in our DFT code, 3 runs (44 to 156 atoms): 47 to 361 s each on 16 vCPUs (AMD EPYC).", "r²SCAN+rVV10 single point of a slab in our DFT code, 3 runs (44 to 156 atoms): 33 to 246 s each on 16 vCPUs (AMD EPYC)."]}